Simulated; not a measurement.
{"formula": "Cs2Ga6Ge3S14", "space_group": "P-3m1", "property": "effective masses", "method": {"name": "r²SCAN+rVV10 without spin–orbit coupling or phonons, as the bare bands' conductivity masses, averaged over each edge's carriers at 300 K", "program": "The DFT code and BoltzTraP2 26.3.1", "known_error": "In our tests against HSE06 with spin–orbit coupling, r²SCAN's mean masses were 8% off for the electrons of 12 semiconductors and 13% off for the holes of nine, which were mostly too light."}, "notes": ["A carrier's mass is the harmonic mean over directions.", "The distance to the next band is the least at one k-point, among the states within 0.1 eV of the edge.", "Coordinates of k are in the reciprocal axes of the conventional cell.", "The remaining notes are on the crystal's structure and ground state.", "The gap in r²SCAN+rVV10 is typically 20 to 30% too narrow, by our tests."], "values": {"electron_mass_mₑ": 0.5, "electron_masses_by_direction_mₑ": {"in the ab plane": 0.33, "along c": 45}, "electron_density_of_states_mass_mₑ": 0.99, "effective_density_of_conduction_states_at_300_K_per_cm3": 2.5e+19, "conduction_bottom_at": "near k = (0, 0, 0.25)", "distance_to_the_next_conduction_band_eV": 0.06, "hole_mass_mₑ": 2.1, "hole_masses_by_direction_mₑ": {"in the ab plane": 1.6, "along c": 4.3}, "hole_density_of_states_mass_mₑ": 2.8, "effective_density_of_valence_states_at_300_K_per_cm3": 1.1e+20, "valence_top_at": "K", "distance_to_the_next_valence_band_eV": 1.18}, "structure": {"cell": {"a": 7.322, "c": 13.188}, "sites": [["Cs", "2d", "1/3", "2/3", 0.3791], ["Ga", "6i", 0.1619, 0.8381, 0.8047], ["Ge", "1a", 0, 0, 0], ["Ge", "2c", 0, 0, 0.4089], ["S", "2d", "1/3", "2/3", 0.8678], ["S", "6i", 0.1698, 0.8302, 0.1296], ["S", "6i", 0.1696, 0.8304, 0.6323]], "relaxed_in": "r²SCAN+rVV10", "starting_structure": "a guess, made by putting other elements into another crystal's structure, and relaxing or resizing it with learned potentials"}, "ground_state": {"method": "r²SCAN+rVV10", "program": "dft", "energy_above_hull_meV_per_atom": 0, "magnetic_order": "none"}, "run_times": {"this_property": ["r²SCAN+rVV10 single point with band energies, 5 runs (25 atoms, 36 k-points): from 14 s (bands at 24 k-points) to 76 s (bands at 320 k-points) on 16 vCPUs (Intel Xeon), summing to 4.0 min.", "r²SCAN+rVV10 single point with band energies (25 atoms, 36 k-points, bands at 1 k-point): 24 s on 4 vCPUs (Intel Xeon).", "BoltzTraP2, band interpolation and Boltzmann transport (25 atoms, 4 bands, 186 irreducible k-points): 4 s on 4 vCPUs (AMD EPYC).", "Together these used 65 vCPU-minutes."]}}